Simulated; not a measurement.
{"material": "Fm-3m LaSb(100) on Fm-3m CsH(100)", "family": "metals on semiconductors and insulators", "design": {"substrate": "CsH", "film": "LaSb", "fit": 1}, "method": "One abrupt interface between two stoichiometric slabs in vacuum, at 0 K, with the film strained to the substrate. Indices are on the axes of each space group's standard setting. Each crystal was relaxed beforehand in r²SCAN+rVV10 in VASP. The learned potential PET-MAD ranked its faces and endings, and with D3 chose the arrangement, and but for magnetic metals and some other magnets set the film's thinning and inner displacements and each slab's far face, which DFT holds as they are. r²SCAN+rVV10 in our DFT code (PAW, 480 eV, dipole correction) relaxed up to 6 Å on each side of the interface, and the same atoms of each slab alone, for up to three pairs of endings. The values are those of the pair with the highest work of separation less the cost of its two cuts, which is the potential's less what the bare slabs gain in DFT. Band edges are those of the unstrained bulk crystals in HSE06, plus any spin–orbit shift from r²SCAN in VASP, lined up by the atoms' potentials in each slab's middle, and followed to the interface along any field there.", "check_against_measurements": {"summary": "The barriers were compared with published measurements on 249 pairs, whatever face was measured and with a pair's two barriers related by its measured gap, and were 0.45 eV off for electrons and 0.53 for holes (root mean square), with the largest misses on wide gaps. Their differences between two substrates under one metal beat predicting none, though for electrons only narrowly without the gaps of over 5 eV, but those between two metals on one substrate didn't: they were 0.44 eV off against 0.38, though 70% of those measured at 0.2 eV or more had the right sign. The works were compared with those of 62 pairs, mostly from liquid drops on ceramics or glass and then raised by 28% (the median by which the solid metals' calculated surface energies exceed their liquids' measured surface tensions), and were 0.76 J/m² too high on average, most of all on nitrides, SiC and diamond, and their differences were worse than predicting none (1.04 against 0.54 J/m²). The dipole is unchecked. Where two metals' barriers were calculated to differ by 0.65 eV or more, the measured difference was typically a third of that, so a ranking of metals is the calculation's, and may not hold in real contacts. The 25 electron barriers that were calculated at 0.6 eV or less, with 1.5 eV or more for holes, were 0.5 eV too low on average. About a fifth of the library was added after this comparison: most of its magnets, ordered alloys and semimetals, every crystal of over 24 atoms, and those with Pr, Nd or a noble gas. Eleven electron barriers with those metals, seven of them Cr's, were then 0.77 eV off, or 0.43 without Cr on BN, which was 2.2 eV too low. Three more were stopped unfinished.", "properties": {"electron barrier": {"bar": "missed, with an error in a change of substrate of 0.63 eV, against a bar of 0.40 and 1.31 for predicting no change", "least_change_taken_as_resolved": "0.65 eV"}, "hole barrier": {"bar": "missed, with an error in a change of substrate of 0.80 eV, against a bar of 0.40 and 1.71 for predicting no change", "least_change_taken_as_resolved": "0.8 eV"}}, "failed": {"a barrier's change between two metals on one substrate": "an error of 0.44 eV, against a bar of 0.40 and 0.38 for predicting no change", "work of separation": "an error in a change of 1.04 J/m², against a bar of 0.45 and 0.54 for predicting no change"}}, "known_limit": "Against measurements of liquid metals on crystals with a gap, this method's works of separation did worse than predicting no change. They are those of ideal, clean faces, and can be many times the measured ones, above all on diamond, SiC and nitrides. Our DFT code often warns that a k-mesh, which is shifted off Γ, lacks the crystal's symmetry. For 107 bulk crystals with that warning, the HSE06 gaps were within 0.1 eV of VASP's. Its effect on the slabs is untested.", "warnings": ["Nothing tests how far the two crystals would react in time, or whether this interface could be grown. Other faces, endings or oxygen contents can give very different values."], "caution": "Some of these results are doubtful; see the notes after them.", "substrate": {"formula": "CsH", "space_group": "Fm-3m", "lattice_lengths_A": [6.315, 6.315, 6.315], "face": "(100)", "cells_in_the_ending": 1, "outer_planes_before_relaxing": "CsH, CsH at 3.2 Å", "on_the_relaxed_bare_face": "each element's outermost atom lies at a depth of 0.0 Å for Cs and 0.1 Å for H", "hse06_gap_eV": 3.22, "r2scan_rvv10_gap_without_spin_orbit_coupling_eV": 2.56, "spin_orbit_coupling_included": true, "bare_ionisation_energy_eV": 3.58, "bare_electron_affinity_eV": 0.36}, "film": {"formula": "LaSb", "space_group": "Fm-3m", "lattice_lengths_A": [6.539, 6.539, 6.539], "face": "(100)", "cells_in_the_ending": 1, "outer_planes_before_relaxing": "LaSb, LaSb at 3.3 Å", "on_the_relaxed_bare_face": "each element's outermost atom lies at a depth of 0.0 Å for Sb and 0.1 Å for La", "note": "The lattice lengths are the unstrained crystal's, and the bare levels the strained film's.", "bare_work_function_eV": 3.75}, "fit": "1 cell of LaSb(100) on 1 of CsH(100), with [01-1] along [011], in 19.9 Å² and 20 atoms; the film is strained by −3.4% and −3.4% in the plane and +0.6% along its normal", "values": {"electron_barrier_eV": 0.49, "hole_barrier_eV": 2.73, "work_of_separation_J_per_m2": 0.54, "shortest_distance_across_A": 2.8, "interface_dipole_eV": 2.9}, "standard_errors": {}, "definitions": {"electron_barrier_eV": "The substrate's conduction edge less the Fermi level.", "hole_barrier_eV": "The Fermi level less the substrate's valence edge.", "work_of_separation_J_per_m2": "The energy to part the interface into two relaxed slabs, with the film still strained.", "shortest_distance_across_A": "The shortest distance between an atom of the substrate and one of the film.", "interface_dipole_eV": "How far joining raises the film's levels against the substrate's, from where a common vacuum level puts them."}, "search": ["the learned potential PET-MAD, with D3's dispersion, relaxed 32 placings, and has a work of separation of 0.62 J/m² for this one", "CsH ends, before relaxing and in one cell of its face, in CsH, CsH at 3.2 Å", "LaSb ends, before relaxing and in one cell of its face, in LaSb, LaSb at 3.3 Å"], "other_endings": [], "bonding": "shortest distance across 2.80 Å (La–H, the film's atom first); contacts within 1.17 times their covalent radii and 0.7 Å of both atoms' shortest: Sb–Cs 5.0 per nm² at 3.52 Å", "structure": {"cell_A": [[4.465, 0.0, 0.0], [0.0, 4.465, 0.0], [0.0, 0.0, 43.2]], "symbols": "Cs H Cs H Cs H Cs H Cs H Cs H La Sb La Sb La Sb La Sb", "substrate_atoms": 12, "positions_from_the_learned_potential_A": [[2.23, 2.23, 7.08], [4.46, 4.46, 7.14], [0.01, 0.01, 10.23], [2.22, 2.23, 10.22], [2.23, 2.23, 13.4], [0.0, 0.0, 13.4], [0.0, 0.0, 16.55], [2.23, 2.23, 16.55], [2.25, 2.24, 19.65], [0.0, 0.0, 19.71], [0.13, 0.04, 22.8], [2.31, 2.24, 23.55], [0.07, 4.46, 35.98], [2.3, 2.23, 36.12], [2.3, 2.23, 32.8], [0.07, 4.46, 32.79], [0.07, 0.0, 29.54], [2.3, 2.24, 29.54], [2.31, 2.24, 26.18], [0.07, 0.01, 26.33]], "relaxed_positions_A": [[2.23, 2.23, 7.08], [4.46, 4.46, 7.14], [0.01, 0.01, 10.23], [2.22, 2.23, 10.22], [2.23, 2.23, 13.4], [0.0, 0.0, 13.4], [0.0, 0.0, 16.55], [2.23, 2.23, 16.55], [2.25, 2.24, 19.76], [0.01, 0.0, 19.61], [0.09, 0.01, 22.77], [2.31, 2.24, 23.41], [0.07, 4.47, 36.02], [2.3, 2.24, 36.16], [2.31, 2.23, 32.84], [0.07, 4.47, 32.83], [0.07, 0.0, 29.55], [2.3, 2.24, 29.52], [2.31, 2.24, 26.21], [0.07, 0.0, 26.29]], "largest_force_eV_per_A": 0.011}, "notes_on_the_results": {"warnings": ["LaSb has few states at its Fermi level, which its faces, strain or doping can therefore move, and it's calculated without spin–orbit coupling."]}, "run_times": ["structure search with the learned potential PET-MAD and D3 (20 atoms): 50 s on 16 vCPUs (AMD EPYC).", "r²SCAN+rVV10 potentials and edges of a bulk crystal in our DFT code (2 atoms): 3 s on 16 vCPUs (AMD EPYC).", "HSE06 band edges of a bulk crystal in our DFT code (2 atoms): 4 s on 16 vCPUs (AMD EPYC).", "r²SCAN+rVV10 relaxation of a slab in our DFT code, 3 runs (8 to 20 atoms): 19 to 107 s each on 16 vCPUs (Intel Xeon).", "r²SCAN+rVV10 single point of a slab in our DFT code, 3 runs (8 to 20 atoms): 32 to 91 s each on 16 vCPUs (Intel Xeon)."]}